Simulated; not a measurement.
{"formula": "W13Mn3", "space_group": "Amm2", "property": "plasma frequency and Fermi velocity", "method": {"name": "r²SCAN", "program": "The DFT code and BoltzTraP2 26.3.1", "known_error": "In our tests on 28 metals, its plasma frequencies missed the measured ones by 13% in the median and were mostly too high, most of all in the magnets Fe and FeSn, at 1.7 and 2.6 times the measured."}, "notes": ["BoltzTraP2 interpolated the bands from 365 irreducible k-points. The sums over the Fermi surface are at 300 K, without spin–orbit coupling. The plasma frequency is Drude's, unscreened. All electrons are taken to have one mean free path λ, which isn't calculated. Correlations that make electrons heavier are left out.", "These are the figures of the magnetic order that is given, and can change much with that order.", "The remaining notes are on the crystal's structure and ground state.", "r²SCAN can give a metal moments that are too large, or that the real one lacks, and can choose the wrong order."], "values": {"plasma_frequency_eV": 3.71, "rms_fermi_velocity_1e5_m_per_s": 4.16, "resistivity_times_mean_free_path_1e-16_ohm_m2": 18.9, "lowest_plasma_frequency_eV": 3.69, "highest_plasma_frequency_eV": 3.75, "resistivity_times_mean_free_path_along_best_axis_1e-16_ohm_m2": 18.8, "resistivity_times_mean_free_path_along_worst_axis_1e-16_ohm_m2": 19.0, "spin_polarisation_of_current_percent": -55}, "structure": {"cell": {"a": 6.29, "b": 8.809, "c": 8.863}, "sites": [["W", "2a", 0, 0, -0.0044], ["W", "2a", 0, 0, 0.5], ["W", "2b", 0.5, 0, 0.4973], ["W", "4c", 0.2517, 0, 0.2448], ["W", "4d", 0, 0.2509, 0.2466], ["W", "4e", 0.5, 0.2533, 0.2476], ["W", "8f", 0.2501, 0.251, 0.496], ["Mn", "2b", 0.5, 0, -0.0054], ["Mn", "4c", 0.2482, 0, 0.7458]], "relaxed_in": "r²SCAN", "starting_structure": "a guess, made by putting other elements into a known structure and scaling its cell"}, "ground_state": {"method": "r²SCAN", "program": "dft", "energy_above_hull_meV_per_atom": 113, "magnetic_order": "ferromagnetic"}, "notes_on_the_results": {"notes": ["The plasma frequency is 3.75 eV along c, 3.70 along b and 3.69 along a, with a root mean square of 3.71.", "The resistivity times λ is 18.8 × 10⁻¹⁶ Ω m² along c, 18.9 along a and 19.0 along b, with a harmonic mean of 18.9.", "The mean plasma frequency is 1.76 eV for the majority spin and 3.27 eV for the minority spin, which add in squares. In these sums the two spins have 0.31 and 0.16 states per eV and atom, with root-mean-square velocities of 2.42 and 6.32 × 10⁵ m/s. With one relaxation time, the current's spin polarisation is 55%, in favour of the minority spin."]}, "run_times": {"this_property": ["r²SCAN single point with band energies, 5 runs (16 atoms, 384 k-points, spin-polarised): from 33 s (bands at 63 k-points) to 4.7 min (bands at 365 k-points) on 16 vCPUs, summing to 11 min.", "BoltzTraP2, band interpolation and Boltzmann transport, 3 runs (16 atoms): from 13 s (28 bands, 63 irreducible k-points) to 15 s (28 bands, 154 irreducible k-points) on 4 vCPUs (AMD EPYC), summing to 41 s.", "Together these used 3.1 vCPU-hours."]}}